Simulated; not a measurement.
{"material": "amorphous As₁₄Ge₆Te₈₀", "family": "chalcogenide glasses", "design": {"Ge": 6, "As": 14, "Sb": 0, "Si": 0, "Ga": 0, "chalcogens": {"Te": 100}}, "nominal_atomic_percent": {"As": 14, "Ge": 6, "Te": 80.0}, "method": "One small cell of this glass, which a learned potential quenched from the melt. r²SCAN-D3 in the DFT code relaxed the atoms without spin, in a cell whose volume the potential had set, and HSE06 was run on the result. A gap lies between a cell's highest filled and lowest empty levels at Γ. The gap without tail states leaves about four orbitals per hundred atoms out of each band. The formation energy is from the elements' crystals, with no correction. The quench is many orders of magnitude faster than any real melt's, and the glass has no hydrogen or pores, so a deposited film may be denser or lighter. This composition may crystallise or unmix when it is really melted. In tests r²SCAN-D3 lowered the potential's resting cells by 20 to 75 meV/atom, so the potential's structures are approximate.", "check_against_measurements": "None of these values has been checked against measurements.", "atoms_in_the_cell": {"As": 12, "Ge": 5, "Te": 66}, "shows_crystalline_order": false, "formation_energy_ev_per_atom": 0.102, "r2scan_gap_ev": 0.555, "r2scan_gap_without_tail_states_ev": 0.987, "hse06_gap_ev": 0.831, "hse06_gap_without_tail_states_ev": 1.322, "relaxation": {"converged": true, "steps": 18, "energy_change_ev": -3.985, "largest_force_left_ev_per_angstrom": 0.055}, "structure_from_the_learned_potential": {"cubic_cell_side_angstrom": 14.244, "positions_angstrom": {"As": [[6.417, 13.474, 13.614], [7.26, 13.841, 7.531], [7.743, 10.93, 11.527], [1.319, 11.14, 10.11], [3.44, 14.185, 5.841], [0.338, 7.286, 7.436], [8.355, 1.505, 1.572], [9.7, 5.108, 3.983], [3.703, 1.041, 9.377], [9.707, 2.702, 7.08], [10.119, 2.645, 11.219], [10.114, 10.545, 10.867]], "Ge": [[1.283, 13.623, 6.974], [5.491, 12.961, 1.628], [8.663, 11.606, 2.266], [9.846, 0.423, 10.088], [12.188, 1.931, 0.984]], "Te": [[8.591, 12.975, 4.499], [10.67, 0.291, 7.633], [0.311, 8.23, 12.91], [4.796, 12.662, 7.548], [7.333, 7.946, 5.211], [8.047, 3.857, 10.076], [4.818, 7.026, 0.847], [5.343, 10.79, 4.828], [12.824, 1.321, 12.711], [6.974, 9.843, 9.256], [1.998, 6.349, 11.781], [10.903, 6.392, 13.926], [3.62, 10.709, 13.165], [8.647, 5.742, 6.325], [2.624, 2.396, 12.961], [4.015, 3.286, 10.755], [12.048, 3.478, 9.63], [8.215, 6.113, 11.71], [7.817, 9.058, 13.408], [11.828, 6.205, 10.105], [13.36, 11.503, 13.763], [9.656, 9.517, 5.203], [12.664, 10.713, 7.592], [10.295, 9.572, 2.385], [13.75, 3.391, 6.555], [2.915, 13.084, 1.928], [9.532, 10.517, 8.21], [4.138, 13.278, 12.252], [6.218, 10.42, 2.044], [2.871, 5.282, 1.819], [6.625, 4.188, 3.394], [5.532, 6.916, 11.272], [12.119, 11.717, 5.06], [11.729, 13.955, 2.246], [1.784, 8.684, 1.246], [10.077, 3.453, 0.691], [9.511, 13.509, 0.469], [1.253, 2.546, 4.489], [0.466, 4.102, 12.583], [13.707, 14.077, 5.134], [7.153, 5.515, 1.008], [14.161, 10.575, 2.026], [3.701, 6.99, 5.058], [12.049, 6.514, 4.117], [10.561, 2.692, 4.579], [0.895, 7.235, 4.834], [3.719, 2.278, 7.019], [0.63, 13.878, 13.584], [10.703, 9.366, 13.607], [11.306, 12.856, 11.285], [3.46, 9.645, 10.568], [2.716, 11.294, 4.079], [13.005, 6.552, 1.446], [1.079, 0.571, 9.287], [14.183, 3.25, 2.061], [1.406, 10.976, 7.416], [6.344, 0.193, 3.653], [11.958, 6.773, 7.347], [3.814, 8.097, 7.645], [5.404, 6.039, 8.646], [7.305, 14.105, 10.178], [13.646, 9.341, 10.329], [7.091, 2.129, 6.748], [4.202, 2.97, 2.691], [1.253, 4.885, 8.076], [6.55, 1.817, 13.936]]}}, "structure_relaxed_by_dft": {"cubic_cell_side_angstrom": 14.244, "positions_angstrom": {"As": [[6.432, 13.317, 13.637], [7.301, 14.118, 7.351], [7.385, 10.877, 10.768], [1.472, 11.296, 10.173], [3.462, 14.194, 5.86], [0.578, 7.052, 7.739], [8.176, 1.54, 1.83], [9.828, 5.079, 3.993], [3.413, 0.746, 9.454], [9.563, 2.83, 6.978], [9.805, 2.888, 11.306], [9.858, 10.852, 10.45]], "Ge": [[1.312, 13.508, 6.958], [5.483, 12.757, 1.643], [8.552, 11.418, 1.898], [9.679, 0.664, 10.181], [12.465, 1.929, 1.171]], "Te": [[8.842, 11.901, 4.578], [10.75, 0.584, 7.806], [0.551, 8.545, 12.941], [4.997, 12.695, 7.399], [7.607, 7.868, 5.006], [7.888, 3.972, 9.877], [4.961, 7.045, 1.162], [5.533, 11.039, 4.857], [12.934, 1.329, 12.885], [7.366, 9.646, 8.371], [1.793, 6.451, 11.546], [10.92, 6.203, 13.883], [3.417, 10.833, 13.208], [8.891, 5.845, 6.396], [2.737, 2.804, 13.358], [4.205, 2.731, 11.041], [11.979, 3.567, 9.974], [7.989, 6.362, 11.326], [7.649, 9.253, 12.904], [11.776, 6.314, 10.247], [13.315, 11.327, 13.842], [10.044, 9.372, 4.809], [12.35, 11.07, 7.799], [10.198, 9.3, 1.913], [13.428, 3.435, 6.463], [2.884, 12.906, 1.93], [9.469, 11.612, 7.951], [4.051, 13.436, 12.565], [6.036, 10.187, 2.098], [2.925, 5.469, 2.361], [6.756, 4.289, 3.294], [5.146, 6.421, 11.668], [12.879, 11.031, 5.063], [11.701, 13.931, 2.328], [1.867, 8.708, 1.625], [10.437, 3.606, 1.018], [9.695, 14.093, 0.482], [0.921, 2.409, 4.558], [0.525, 4.104, 12.39], [13.832, 13.734, 4.962], [7.035, 5.246, 0.694], [14.208, 10.657, 2.131], [3.822, 6.845, 5.264], [12.029, 6.592, 3.965], [10.414, 2.559, 4.5], [0.997, 7.067, 5.146], [3.64, 2.177, 7.224], [0.581, 13.64, 13.33], [10.411, 9.163, 13.159], [10.97, 12.998, 11.441], [3.618, 9.829, 10.591], [2.832, 11.255, 4.223], [13.016, 6.938, 1.231], [0.782, 0.547, 9.207], [0.334, 3.291, 1.974], [1.304, 10.936, 7.578], [6.604, 0.064, 3.426], [12.164, 6.937, 7.545], [4.324, 8.156, 7.705], [4.546, 5.719, 9.074], [7.155, 14.234, 9.974], [13.707, 9.589, 10.494], [6.905, 2.411, 6.715], [4.347, 3.071, 2.896], [0.941, 4.482, 8.273], [6.666, 1.684, 13.899]]}}, "run_times": ["a learned potential's quench at 0.5 K/ps in LAMMPS, 4 melts to a run, 4 runs (400 atoms): 4,090 to 6,691 s each on 4 vCPUs (AMD EPYC, Intel Xeon).", "a learned potential's quench of 6 small cells in LAMMPS (83 atoms): 323 s on 4 vCPUs (AMD EPYC).", "r²SCAN-D3 relaxation, 6 runs (77 to 83 atoms): 162 to 486 s each on 16 vCPUs (AMD EPYC, Intel Xeon).", "r²SCAN-D3 single point, 6 runs (77 to 83 atoms): 9 to 21 s each on 16 vCPUs (AMD EPYC, Intel Xeon).", "HSE06 single point, 6 runs (77 to 83 atoms): 25 to 51 s each on 16 vCPUs (AMD EPYC)."]}